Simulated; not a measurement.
{"formula": "V3Sb2S6", "space_group": "P6_3/mcm", "property": "magnetic ground state among collinear orders", "method": {"name": "r²SCAN", "program": "dft", "known_error": "On metals of V to Ni other than oxides and halides in our tests, it told rightly whether a magnet has a net moment or is an antiferromagnet in 82 of 96, made strong magnets' net moments 14% too large on average, and gave moments to 13 of 22 that have no magnetic order. Its competing phases and elements may have used any of our builds. Put on one zero, their energies agreed within 0.13 meV per atom in nine of ten, but about one magnetic run in fifty ended in another state."}, "notes": ["The moments are spins alone, and a site's is that within a sphere whose radius is about 0.4 of its atom's shortest bond.", "A label such as S1 counts that element's sites, in the structure's order.", "The values with spin–orbit coupling rest on a further run, with no atom moved and the spins started along c. All the others leave it out.", "Plain r²SCAN's moments in the antiferromagnetic metals that we tested were about right where the measured ones are large, but 1 to 2 μB too high where those are about 2 μB or less. Plain r²SCAN also gives moments, small or large, to many metals that have no magnetic order.", "Without a U, r²SCAN can turn an insulating sulfide or selenide with moments into a metal, as r²SCAN did GaV₄S₈ in our tests, though most such metals had no gap in HSE06 either."], "caution": "Some of these results are doubtful; see the notes after them.", "values": {"magnetic_order": "antiferromagnetic", "kind_of_order_is_decided_in_this_method": true, "net_moment_μB_per_formula_unit": 0.0, "site_moments_μB": {"V": [0.82, -0.82, 0.41, -0.41], "S1": [0.06, -0.06]}, "with_spin_orbit": {"sizes_of_spin_moments_μB": {"V": {"from": 0.39, "to": 0.81}}}, "without_it_on_the_same_k_points": {"sizes_of_spin_moments_μB": {"V": {"from": 0.39, "to": 0.81}}}, "list_of_orders": [{"order": "the ground state's order (spins opposed in 2/3 of the V–V pairs at 3.23 Å and all at 8.50 Å)", "energy_meV_per_magnetic_atom": -6.4}, {"order": "spins opposed in 2/3 of the V–V pairs at 3.23 Å and none at 8.50 Å (0.2 to 0.6 μB on V)", "energy_meV_per_magnetic_atom": -5.0}, {"order": "no moments", "energy_meV_per_magnetic_atom": 0}]}, "structure": {"cell": {"a": 5.562, "c": 16.601}, "sites": [["Sb", "4d", "1/3", "2/3", 0], ["V", "6g", 0.3216, 0, 0.25], ["S", "4e", 0, 0, 0.1594], ["S", "8h", "1/3", "2/3", 0.1648]], "relaxed_in": "r²SCAN", "starting_structure": "a guess, made by putting other elements into a known structure and scaling its cell"}, "ground_state": {"method": "r²SCAN", "program": "dft", "energy_above_hull_meV_per_atom": 72}, "notes_on_the_results": {"notes": ["By their coarse meshes of k-points, the list's energies can be several meV off.", "Spins are parallel out to 3.10 Å, and opposed in 2/3 of the V–V pairs at 3.27 Å. The spins form (102) layers 1.5 Å apart, three up and three down. DFT often gives a metal weak moments that the real one lacks, so this one's may not be real.", "This is the lowest state found from 14 collinear starts. The list's distances and energies, per V, are from rougher runs with fewer k-points, on the structure relaxed from parallel spins. With the two compared states relaxed and with the full k-points, this state lies 13.6 meV per V below the state without moments.", "In its magnetic order, a distortion shifts atoms by up to 0.03 Å, which is averaged out in the structure that is given. Before that averaging, 1/3 of V has 6 S (2 at 2.32 and 4 at 2.36 Å) and 2/3 has 6 S (2 at 2.34, 2 at 2.35 and 2 at 2.37 Å)."]}}